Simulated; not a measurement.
{"title": "Electromigration barriers: the Ru vacancy in Ru2Si", "crystal": {"formula": "Ru2Si", "structure": "space group Pnma", "space group": "Pnma (62)", "r²SCAN conventional cell's edges in Å, and its angles": [5.265, 4.005, 7.392, 90.0, 90.0, 90.0]}, "method": "Plane-wave PAW DFT in our DFT code, in a periodic cell of 96 sites, at the perfect crystal's lattice at 0 K, with no spin–orbit coupling or zero-point energy. The learned potential PET-MAD proposed the starting structures, and gives none of the values. Structures and vibrations are r²SCAN's, without spin, with 0.25 eV of Gaussian smearing and k-points about 0.24 Å⁻¹ apart. Energies are single points on an interpolated mesh that is three times as fine, extrapolated from 0.15 eV of smearing to none, each with a search for lower electronic and magnetic states at 0.39 Å⁻¹. PBEsol and RPBE take those structures, scaled to their own volumes of the crystal. The smooth cutoff's middle is 450 eV in r²SCAN and 360 eV in the others. Each energy is corrected to zero pressure, by r²SCAN's stress and bulk modulus. The vibrations of the saddle of hop 2 were run separately, in 11 minutes on an H100, and aren't among its listed runs.", "lab_check": "This method missed its lab check. The main method differed from the measured values of 12 energies of vacancies' formation and migration by 12% on average; 5 elements' activation energies of self-diffusion by 3% on average; 5 elements' diffusion coefficients at high temperatures by a factor of 6.9 on average (all too low); 7 tracers' activation energies in compounds by 27% on average (5 too high); and 4 tracers' diffusion coefficients in compounds by a factor of 110 on average (all too low). Those are in Al, Co, Cu, Mo, MoSi2, Ni2Si, Ni3Al, NiAl, TiAl and W, and we found no firm value for Ru, Rh or Ir. Only the compounds' tracers were outside our limits. Compounds were taken as exactly stoichiometric, though a slight excess of one element can move their energies by more than these misses.", "our_tests": "In r²SCAN, in five or six crystals of high symmetry, cells of over twice the size moved 24 single defects' formation energies by 2% on average (0.13 eV at most), and 10 vacancies' barriers by 2% (0.08 eV). One of those cells' 9 searches for an interstitial missed its lowest form, by 0.2 eV. Denser k-points moved such energies by under 1% on average, and prefactors by up to threefold. A second search, on another potential, repeated 20 of 20 defects' barriers, and VASP's single points differed on 13 by under 1% on average (0.04 eV at most). A search can still miss a lower form or route. ", "about": "As this defect travels it carries 1 Ru atom the other way. A migration barrier is the highest saddle of the lowest route found on which the defect advances without end, over the lowest form that has the same atoms, which needn't lie on that route. How much it carries depends on its number too, so the activation energy adds its formation energy, with atoms taken from or given to the bulk. That is an effective energy at 300 °C, with the chemical potentials that the bulk's single defects set at the exact composition. Rates are from classical harmonic transition-state theory, with the forms in equilibrium with each other, and are poor for barriers under about 0.15 eV. All methods use r²SCAN's vibrations of all the free atoms, in which any mode under 1.0 THz counts as that, but for a saddle's unstable one. Diffusion is that of a walk on the listed hops. A hop with no prefactor of its own takes that of r²SCAN's limiting one, and a form with no vibrations of its own takes the entropy of r²SCAN's lowest. The walk's count of parallel paths can be threefold off. The temperatures stand for a working chip, an accelerated test and the hottest step in making its wiring, at zero pressure. The current's force isn't calculated here. Lengths are in Å, volumes in Å³, charges in e and moments in μB. Bader charges are rough, and are left out where the program found their basins unstable.", "search": {"about": "The potential tried hops of near atoms of either element into an empty site, and of two in a chain where one alone fell back. The defect had to stay within about 5 Å across, with at most three further misplaced atoms or empty sites. It sought no saddle over 7 eV. r²SCAN screened the likely hops by single points, and refined the lowest routes by climbing-image elastic bands.", "on the potential": {"forms": 85, "elastic bands": 139}, "in r²SCAN": {"single points": 8, "relaxations": 2, "elastic bands": 3}}, "effective formation energy of its lowest form, eV": {"r²SCAN": 1.48, "PBEsol": 1.65, "RPBE": 1.38, "spread": "0.27 eV, or 18% of their mean size"}, "supercell": [[0.0, -8.0107, 7.3918], [0.0, 8.0107, 7.3918], [-10.5297, 0.0, 7.3918]], "perfect crystal, in r²SCAN": {"Si": {"mean Bader charge": 0.75, "mean Bader volume": 9.7}, "Ru": {"mean Bader charge": -0.37, "mean Bader volume": 14.6}}, "forms, with energies over each method's lowest": [{"form": 1, "energy, eV": {"r²SCAN": 0.0, "PBEsol": 0.0, "RPBE": 0.0}, "in r²SCAN": {"parts": [{"part": "Ru vacancy", "site's multiplicity and symmetry": "4, .m.", "neighbours": {"Si": "1 at 2.28, 2 at 2.34, 1 at 2.42, 1 at 3.00", "Ru": "1 at 2.61, 3 at 2.68, 2 at 2.75, 2 at 2.90"}, "neighbours in the perfect cell": {"Si": "2 at 2.44, 1 at 2.47, 1 at 2.50, 1 at 2.82", "Ru": "1 at 2.73, 3 at 2.76, 4 at 2.83"}, "neighbours' mean Bader charges": {"Si": 0.72, "Ru": -0.39}}], "structure": {"elements, in order": "Si32Ru63", "positions": [[-1.2522, -3.0041, 10.3181], [-4.0814, -1.0682, 11.7954], [-3.7227, -3.004, 8.198], [-1.603, -0.9804, 14.0866], [-1.0372, 1.0139, 10.3646], [-4.2188, 2.9907, 11.8143], [-3.6746, 0.9988, 8.1181], [-1.5966, -4.9871, 6.6849], [-1.0373, 0.989, 2.973], [-4.0813, -4.9394, 11.7948], [-3.6745, 1.0043, 15.51], [-1.6032, 2.9832, 6.6955], [-1.0674, 5.0067, 10.3441], [-4.2186, -0.9877, 4.4227], [-3.6599, 5.0068, 8.0897], [-1.596, -1.0208, 6.6844], [-6.3044, 5.0069, 10.3143], [-9.4558, -1.0015, 19.1954], [-8.9484, -3.0042, 15.4979], [-6.8357, -1.0133, 6.6623], [-6.2986, 0.9933, 10.3904], [-9.4555, 3.0041, 11.8035], [-8.9687, 1.0035, 8.1132], [-6.8358, 3.0162, 14.0541], [-6.2991, 1.0096, 17.7821], [-9.5064, -5.0135, 11.8061], [-8.968, 0.999, 15.5046], [-6.8163, -5.0465, 14.0599], [-6.4947, -3.004, 10.3193], [-9.5062, -0.9948, 11.8061], [-8.973, 5.0068, 15.4838], [-6.8164, -0.9615, 14.0599], [-5.19, -1.0831, 9.5849], [-0.0806, 5.0069, 5.2157], [-2.5571, -1.0669, 9.0173], [-2.7106, -3.004, 13.1686], [-1.6909, -0.9814, 11.5967], [-0.8581, -3.0041, 7.8759], [-4.3758, -1.0073, 14.2761], [-5.1802, 3.0039, 9.5057], [-0.0679, 1.0071, 12.6646], [-2.5599, 3.009, 8.9687], [-2.7008, 1.0154, 13.2166], [-3.5062, 0.9788, 10.6009], [-1.7575, 3.0098, 11.5737], [-0.8973, 0.9654, 7.8938], [-4.3812, 3.0041, 14.3239], [-5.1905, -4.9252, 9.5845], [-0.0673, 0.9953, 5.2728], [-2.5575, -4.9404, 9.0185], [-2.7007, 0.9873, 5.8249], [-3.5063, -6.9865, 10.6012], [-1.6905, 2.9839, 4.2054], [-0.898, -6.9732, 7.894], [-4.3755, 3.0104, 6.8838], [-5.1803, -1.0009, 16.8977], [-0.0897, -3.0042, 5.2733], [-2.5598, 7.0048, 8.9687], [-2.7248, -3.0039, 5.8421], [-3.5201, 5.0069, 10.6128], [-1.7575, -1.0071, 4.1818], [-0.8985, 5.0068, 7.8271], [-4.3812, -1.0012, 6.9321], [-10.4477, -1.027, 16.9178], [-5.3457, 5.0069, 12.6508], [-7.8123, -1.004, 16.3389], [-7.9853, 5.007, 13.2023], [-8.7405, -3.0041, 17.9848], [-6.9986, 7.006, 11.5616], [-6.1204, -3.004, 15.1899], [-9.6826, 7.0167, 14.2895], [-10.4478, -4.9812, 16.9178], [-5.3238, 0.979, 12.6657], [-7.8124, 3.0064, 8.9469], [-7.9635, 1.0249, 13.2231], [-8.7712, 1.0029, 10.6], [-6.9983, 3.0078, 11.5614], [-6.1262, 0.953, 7.9248], [-9.6826, 2.9969, 14.2893], [-10.4625, 3.0055, 16.8979], [-5.3238, 1.0241, 5.2737], [-7.8417, 3.0198, 16.3485], [-7.9637, -7.0328, 13.2234], [-8.7717, 0.9996, 17.9918], [-7.0756, -5.0225, 11.5899], [-6.1263, 1.0498, 15.3164], [-9.6512, -5.0094, 14.2892], [-10.4625, -1.0027, 9.5062], [-5.313, -3.0038, 12.4932], [-7.8413, -1.0172, 8.9569], [-7.9623, -3.004, 13.204], [-8.8601, -3.004, 10.5985], [-7.0754, -0.9853, 11.5899], [-6.144, -3.0039, 7.8627], [-9.6509, -0.9988, 14.2893]]}}}, {"form": 2, "energy, eV": {"r²SCAN": 0.19, "PBEsol": 0.21, "RPBE": 0.18}, "in r²SCAN": {"parts": [{"part": "Ru vacancy", "site's multiplicity and symmetry": "4, .m."}]}}], "hops, with energies likewise": [{"hop": 1, "from form": 2, "to form": 1, "moves": ["Ru goes 2.72 Å, from Ru's site to Ru's site"], "saddle, eV": {"r²SCAN": 1.51, "PBEsol": 1.61, "RPBE": 1.4}, "r²SCAN Vineyard prefactor from form 1, THz": 14.0}, {"hop": 2, "from form": 2, "to form": 1, "moves": ["Ru goes 2.64 Å, from Ru's site to Ru's site"], "saddle, eV": {"r²SCAN": 1.63, "PBEsol": 2.01, "RPBE": 1.61}, "r²SCAN Vineyard prefactor from form 1, THz": 1.6}, {"hop": 3, "from form": 1, "to form": 2, "moves": ["Ru goes 2.67 Å, from Ru's site to Ru's site"], "saddle, eV": {"r²SCAN": 1.76, "PBEsol": 1.96, "RPBE": 1.66}, "r²SCAN Vineyard prefactor from form 1, THz": 3.2}], "directions": {"along a": {"the hops in one period of r²SCAN's route, each in some orientation and sense": [3, 1, 3, 1], "limiting hop": {"r²SCAN": 3, "PBEsol": 3, "RPBE": 3}, "migration barrier, eV": {"r²SCAN": 1.76, "PBEsol": 1.96, "RPBE": 1.66, "spread": "0.30 eV, or 17% of their mean size"}, "activation energy, with its formation, eV": {"r²SCAN": 3.24, "PBEsol": 3.61, "RPBE": 3.04, "spread": "0.57 eV, or 17% of their mean size"}, "r²SCAN migration volume": 3.5, "rates": {"r²SCAN unstable mode, i THz": 3.7, "r²SCAN Vineyard prefactor from form 1, in the fixed cell, THz": 3.2, "prefactor with thermal expansion, as used, THz": 19.0, "log10 of the passages over one such saddle each way, per second, over the number of defects in the lowest form": {"100 °C": {"r²SCAN": -10.4, "PBEsol": -13.2, "RPBE": -9.1, "spread": 4.1}, "300 °C": {"r²SCAN": -2.2, "PBEsol": -4.0, "RPBE": -1.3, "spread": 2.7}, "400 °C": {"r²SCAN": 0.1, "PBEsol": -1.4, "RPBE": 0.8, "spread": 2.2}}}, "log10 of the defect's own diffusion coefficient at 300 °C, in cm²/s": {"r²SCAN": -17.0, "PBEsol": -18.8, "RPBE": -16.2}, "limiting saddle, in r²SCAN": {"moving atoms": [{"element": "Ru", "off the straight line": 0.18, "neighbours": {"Si": "1 at 2.33, 1 at 2.35, 1 at 2.53", "Ru": "1 at 2.63, 1 at 2.64, 1 at 2.91, 1 at 2.96"}, "Bader charge": -0.39, "Bader volume": 17.9}], "structure": {"elements, in order": "Si32Ru63", "positions": [[-0.7854, -3.0593, 10.4239], [-3.9969, -1.024, 11.8547], [-3.7709, -3.1391, 7.9632], [-1.6639, -0.9925, 14.1679], [-0.9884, 1.0292, 10.3946], [-4.2061, 2.9013, 11.7413], [-3.7151, 1.0551, 8.1104], [-1.5768, -4.9791, 6.6668], [-1.0856, 1.0064, 2.9785], [-4.1765, -4.9779, 11.793], [-3.6723, 1.0033, 15.5056], [-1.607, 3.0088, 6.6646], [-1.0672, 5.0162, 10.3681], [-4.2219, -0.9955, 4.4712], [-3.6572, 5.0179, 8.0638], [-1.5908, -1.0182, 6.6473], [-6.3029, 5.0047, 10.3177], [-9.4488, -0.999, 19.1993], [-8.9566, -2.9779, 15.4843], [-6.714, -1.0057, 6.6268], [-6.3525, 1.0192, 10.3781], [-9.408, 2.9972, 11.8329], [-8.9787, 0.9965, 8.1001], [-6.8805, 3.0223, 14.0779], [-6.2912, 1.0062, 17.7775], [-9.449, -4.9846, 11.8199], [-8.9721, 0.9826, 15.5179], [-6.8438, -5.0321, 14.0717], [-6.5053, -3.019, 10.3036], [-9.558, -0.978, 11.8011], [-8.9972, 5.0218, 15.4687], [-6.8397, -0.967, 14.0637], [-5.2678, -1.0385, 9.6305], [-0.0582, 4.9417, 5.3137], [-2.8809, -2.1475, 9.8791], [-2.7188, -2.9885, 13.1324], [-1.5002, -0.9611, 11.771], [-0.9126, -2.9876, 7.9022], [-4.3936, -0.9978, 14.289], [-5.1718, 2.9852, 9.49], [-0.0531, 1.0956, 12.6847], [-2.5548, 3.0396, 8.9577], [-2.6959, 1.0188, 13.2077], [-3.3978, 0.895, 10.5047], [-1.7793, 3.0199, 11.5653], [-0.9355, 0.9876, 7.8987], [-4.4319, 2.9305, 14.237], [-5.1791, -4.9316, 9.5427], [-0.0973, 1.0457, 5.2587], [-2.5607, -4.953, 8.9809], [-2.7116, 1.0039, 5.8311], [-3.5387, -6.9984, 10.5983], [-1.7727, 3.0347, 4.1609], [-0.9158, -6.9773, 7.886], [-4.3937, 3.0329, 6.8669], [-5.2002, -1.0033, 16.9094], [-0.0883, -3.0075, 5.2824], [-2.5886, 7.0057, 8.9925], [-2.7181, -2.9998, 5.7906], [-3.5365, 5.0008, 10.6029], [-1.7661, -0.9959, 4.1815], [-0.9209, 5.0029, 7.862], [-4.2746, -1.0024, 7.0577], [-10.5004, -0.9869, 16.9017], [-5.3369, 5.0039, 12.6448], [-7.8522, -1.0036, 16.3519], [-7.986, 5.0118, 13.2141], [-8.7778, -3.0073, 17.9935], [-7.0162, 7.0028, 11.566], [-6.1246, -3.0026, 15.1974], [-9.7457, 7.0289, 14.2575], [-10.4295, -5.0536, 16.9092], [-5.3317, 0.921, 12.6085], [-7.8148, 3.0039, 8.9572], [-7.9784, 1.0229, 13.2151], [-8.7801, 1.0004, 10.5977], [-6.9776, 3.0269, 11.5807], [-6.1445, 0.9574, 7.9174], [-9.685, 2.9691, 14.3344], [-10.459, 3.0128, 16.9196], [-5.3358, 0.9856, 5.2945], [-7.8457, 3.0235, 16.3617], [-7.9717, -7.0206, 13.2304], [-8.7734, 1.0027, 18.0018], [-7.0275, -5.0302, 11.5899], [-6.1377, 1.0442, 15.305], [-9.6581, -4.9738, 14.3216], [-10.482, -0.9863, 9.5043], [-5.3078, -2.9683, 12.4672], [-7.8615, -1.0113, 8.9229], [-7.9647, -3.0003, 13.1965], [-8.8643, -2.9878, 10.5912], [-7.1306, -0.9986, 11.5842], [-6.1662, -2.9879, 7.8699], [-9.6741, -0.9823, 14.2676]]}}}, "along b": {"the hops in one period of r²SCAN's route, each in some orientation and sense": [1, 1], "limiting hop": {"r²SCAN": 1, "PBEsol": 1, "RPBE": 1}, "migration barrier, eV": {"r²SCAN": 1.51, "PBEsol": 1.61, "RPBE": 1.4, "spread": "0.21 eV, or 14% of their mean size"}, "activation energy, with its formation, eV": {"r²SCAN": 3.0, "PBEsol": 3.26, "RPBE": 2.78, "spread": "0.48 eV, or 16% of their mean size"}, "r²SCAN migration volume": 2.2, "rates": {"r²SCAN unstable mode, i THz": 2.1, "r²SCAN Vineyard prefactor from form 1, in the fixed cell, THz": 14.0, "prefactor with thermal expansion, as used, THz": 43.0, "log10 of the passages over one such saddle each way, per second, over the number of defects in the lowest form": {"100 °C": {"r²SCAN": -6.8, "PBEsol": -8.1, "RPBE": -5.3, "spread": 2.8}, "300 °C": {"r²SCAN": 0.3, "PBEsol": -0.5, "RPBE": 1.3, "spread": 1.8}, "400 °C": {"r²SCAN": 2.3, "PBEsol": 1.6, "RPBE": 3.2, "spread": 1.6}}}, "log10 of the defect's own diffusion coefficient at 300 °C, in cm²/s": {"r²SCAN": -14.8, "PBEsol": -15.6, "RPBE": -13.8}, "limiting saddle, in r²SCAN": {"moving atoms": [{"element": "Ru", "off the straight line": 0.11, "neighbours": {"Si": "1 at 2.32, 1 at 2.33, 1 at 2.41", "Ru": "1 at 2.60, 1 at 2.85, 1 at 2.89"}, "Bader charge": -0.45, "Bader volume": 17.6}], "structure": {"elements, in order": "Si32Ru63", "positions": [[-1.1362, -3.0336, 10.3401], [-4.1685, -0.9465, 12.0708], [-3.5951, -3.0256, 8.0304], [-1.5411, -0.993, 14.0114], [-1.1104, 0.9798, 10.3298], [-4.2292, 2.9764, 11.7775], [-3.6919, 1.0263, 8.0726], [-1.5982, -4.9921, 6.6645], [-1.0507, 0.9976, 2.9565], [-4.1177, -4.8666, 11.743], [-3.6532, 1.0235, 15.5225], [-1.5884, 3.0066, 6.683], [-1.0631, 4.9894, 10.3551], [-4.1775, -0.9933, 4.5269], [-3.6697, 4.9954, 8.1044], [-1.4811, -1.015, 6.5627], [-6.3185, 5.015, 10.3604], [-9.4695, -1.0066, 19.2002], [-8.9592, -3.0118, 15.5139], [-6.8509, -1.0063, 6.7127], [-6.3037, 1.006, 10.36], [-9.466, 3.0084, 11.8032], [-8.9734, 1.0135, 8.1347], [-6.8312, 3.0276, 14.079], [-6.3015, 1.0126, 17.7784], [-9.5195, -5.0272, 11.8021], [-8.9449, 0.9935, 15.5149], [-6.8282, -5.0304, 14.0812], [-6.5467, -3.0848, 10.3475], [-9.3639, -0.9992, 11.838], [-8.9515, 5.0064, 15.4921], [-6.8694, -0.9862, 14.0594], [-0.0903, 5.0245, 5.2503], [-2.4702, -0.9465, 8.8447], [-2.7256, -2.9895, 13.21], [-4.4595, -2.0791, 10.0701], [-1.8175, -1.0468, 11.4758], [-0.8905, -3.0039, 7.8797], [-4.4305, -0.9961, 14.3936], [-5.1944, 3.0247, 9.4969], [-0.1027, 0.9541, 12.6316], [-2.5661, 2.9973, 8.9619], [-2.7248, 0.9702, 13.1993], [-3.6049, 0.9098, 10.5505], [-1.7849, 2.9756, 11.5651], [-0.8533, 1.0022, 7.8442], [-4.3638, 2.9909, 14.2994], [-5.1879, -4.944, 9.5426], [-0.0618, 0.9704, 5.2562], [-2.5528, -4.9549, 9.0192], [-2.6981, 0.9794, 5.817], [-3.5197, -6.9901, 10.6219], [-1.7062, 2.9788, 4.2153], [-0.909, -6.9767, 7.8738], [-4.386, 3.0164, 6.8733], [-5.1716, -0.9936, 16.9749], [-0.088, -3.0033, 5.2658], [-2.5385, 7.012, 8.9507], [-2.7097, -2.9921, 5.7833], [-3.5248, 5.0123, 10.603], [-1.7528, -1.0053, 4.1335], [-0.8838, 5.0062, 7.8603], [-4.4265, -0.9965, 6.9536], [-10.4399, -0.9996, 16.8963], [-5.3486, 4.994, 12.6616], [-7.7998, -1.0057, 16.3723], [-7.9742, 5.0193, 13.2204], [-8.7712, -2.9971, 17.9992], [-7.0152, 7.0136, 11.5983], [-6.1415, -3.0007, 15.2588], [-9.6488, 7.0188, 14.3166], [-10.4455, -5.0087, 16.9145], [-5.3656, 1.0287, 12.6883], [-7.8262, 3.0187, 8.9699], [-7.961, 0.9998, 13.2228], [-8.7516, 1.0032, 10.6091], [-7.0105, 3.0132, 11.5748], [-6.149, 1.0201, 7.9125], [-9.6502, 2.9972, 14.2784], [-10.4738, 2.9745, 16.8979], [-5.3268, 1.0517, 5.2613], [-7.8415, 3.0093, 16.3608], [-7.9752, -7.0363, 13.2351], [-8.7665, 0.9994, 17.9932], [-7.0717, -5.0423, 11.6087], [-6.1306, 1.032, 15.3125], [-9.6551, -5.014, 14.2742], [-10.4138, -0.9853, 9.5219], [-5.3509, -3.0035, 12.6176], [-7.7798, -1.0048, 8.9826], [-7.9718, -3.0097, 13.216], [-8.8731, -3.0074, 10.5895], [-6.9062, -1.0053, 11.5136], [-6.1083, -3.0219, 7.895], [-9.6093, -1.0101, 14.3021]]}}}, "along c": {"the hops in one period of r²SCAN's route, each in some orientation and sense": [3, 2, 3, 2], "limiting hop": {"r²SCAN": 3, "PBEsol": 2, "RPBE": 3}, "migration barrier, eV": {"r²SCAN": 1.76, "PBEsol": 2.01, "RPBE": 1.66, "spread": "0.35 eV, or 19% of their mean size"}, "activation energy, with its formation, eV": {"r²SCAN": 3.24, "PBEsol": 3.66, "RPBE": 3.04, "spread": "0.61 eV, or 19% of their mean size"}, "r²SCAN migration volume": 3.5, "rates": {"r²SCAN unstable mode, i THz": 3.7, "r²SCAN Vineyard prefactor from form 1, in the fixed cell, THz": 3.2, "prefactor with thermal expansion, as used, THz": 19.0, "prefactor in a method with another limiting hop or lowest form, from r²SCAN's vibrations of those, with thermal expansion, as used, THz": {"PBEsol": 14.0}, "log10 of the passages over one such saddle each way, per second, over the number of defects in the lowest form": {"100 °C": {"r²SCAN": -10.4, "PBEsol": -14.0, "RPBE": -9.1, "spread": 4.9}, "300 °C": {"r²SCAN": -2.2, "PBEsol": -4.5, "RPBE": -1.3, "spread": 3.2}, "400 °C": {"r²SCAN": 0.1, "PBEsol": -1.9, "RPBE": 0.8, "spread": 2.7}}}, "log10 of the defect's own diffusion coefficient at 300 °C, in cm²/s": {"r²SCAN": -16.8, "PBEsol": -19.4, "RPBE": -16.2}, "limiting saddle, in r²SCAN": {"moving atoms": [{"element": "Ru", "off the straight line": 0.18, "neighbours": {"Si": "1 at 2.33, 1 at 2.35, 1 at 2.53", "Ru": "1 at 2.63, 1 at 2.64, 1 at 2.91, 1 at 2.96"}, "Bader charge": -0.39, "Bader volume": 17.9}], "structure": {"elements, in order": "Si32Ru63", "positions": [[-0.7854, -3.0593, 10.4239], [-3.9969, -1.024, 11.8547], [-3.7709, -3.1391, 7.9632], [-1.6639, -0.9925, 14.1679], [-0.9884, 1.0292, 10.3946], [-4.2061, 2.9013, 11.7413], [-3.7151, 1.0551, 8.1104], [-1.5768, -4.9791, 6.6668], [-1.0856, 1.0064, 2.9785], [-4.1765, -4.9779, 11.793], [-3.6723, 1.0033, 15.5056], [-1.607, 3.0088, 6.6646], [-1.0672, 5.0162, 10.3681], [-4.2219, -0.9955, 4.4712], [-3.6572, 5.0179, 8.0638], [-1.5908, -1.0182, 6.6473], [-6.3029, 5.0047, 10.3177], [-9.4488, -0.999, 19.1993], [-8.9566, -2.9779, 15.4843], [-6.714, -1.0057, 6.6268], [-6.3525, 1.0192, 10.3781], [-9.408, 2.9972, 11.8329], [-8.9787, 0.9965, 8.1001], [-6.8805, 3.0223, 14.0779], [-6.2912, 1.0062, 17.7775], [-9.449, -4.9846, 11.8199], [-8.9721, 0.9826, 15.5179], [-6.8438, -5.0321, 14.0717], [-6.5053, -3.019, 10.3036], [-9.558, -0.978, 11.8011], [-8.9972, 5.0218, 15.4687], [-6.8397, -0.967, 14.0637], [-5.2678, -1.0385, 9.6305], [-0.0582, 4.9417, 5.3137], [-2.8809, -2.1475, 9.8791], [-2.7188, -2.9885, 13.1324], [-1.5002, -0.9611, 11.771], [-0.9126, -2.9876, 7.9022], [-4.3936, -0.9978, 14.289], [-5.1718, 2.9852, 9.49], [-0.0531, 1.0956, 12.6847], [-2.5548, 3.0396, 8.9577], [-2.6959, 1.0188, 13.2077], [-3.3978, 0.895, 10.5047], [-1.7793, 3.0199, 11.5653], [-0.9355, 0.9876, 7.8987], [-4.4319, 2.9305, 14.237], [-5.1791, -4.9316, 9.5427], [-0.0973, 1.0457, 5.2587], [-2.5607, -4.953, 8.9809], [-2.7116, 1.0039, 5.8311], [-3.5387, -6.9984, 10.5983], [-1.7727, 3.0347, 4.1609], [-0.9158, -6.9773, 7.886], [-4.3937, 3.0329, 6.8669], [-5.2002, -1.0033, 16.9094], [-0.0883, -3.0075, 5.2824], [-2.5886, 7.0057, 8.9925], [-2.7181, -2.9998, 5.7906], [-3.5365, 5.0008, 10.6029], [-1.7661, -0.9959, 4.1815], [-0.9209, 5.0029, 7.862], [-4.2746, -1.0024, 7.0577], [-10.5004, -0.9869, 16.9017], [-5.3369, 5.0039, 12.6448], [-7.8522, -1.0036, 16.3519], [-7.986, 5.0118, 13.2141], [-8.7778, -3.0073, 17.9935], [-7.0162, 7.0028, 11.566], [-6.1246, -3.0026, 15.1974], [-9.7457, 7.0289, 14.2575], [-10.4295, -5.0536, 16.9092], [-5.3317, 0.921, 12.6085], [-7.8148, 3.0039, 8.9572], [-7.9784, 1.0229, 13.2151], [-8.7801, 1.0004, 10.5977], [-6.9776, 3.0269, 11.5807], [-6.1445, 0.9574, 7.9174], [-9.685, 2.9691, 14.3344], [-10.459, 3.0128, 16.9196], [-5.3358, 0.9856, 5.2945], [-7.8457, 3.0235, 16.3617], [-7.9717, -7.0206, 13.2304], [-8.7734, 1.0027, 18.0018], [-7.0275, -5.0302, 11.5899], [-6.1377, 1.0442, 15.305], [-9.6581, -4.9738, 14.3216], [-10.482, -0.9863, 9.5043], [-5.3078, -2.9683, 12.4672], [-7.8615, -1.0113, 8.9229], [-7.9647, -3.0003, 13.1965], [-8.8643, -2.9878, 10.5912], [-7.1306, -0.9986, 11.5842], [-6.1662, -2.9879, 7.8699], [-9.6741, -0.9823, 14.2676]]}}}}, "for reference, copper's vacancy, calculated alike": {"migration barrier, eV": {"r²SCAN": 0.81, "PBEsol": 0.82, "RPBE": 0.69}, "activation energy, with its formation, eV": {"r²SCAN": 1.96, "PBEsol": 2.07, "RPBE": 1.68}}, "run_times": ["r²SCAN relaxation of the crystal, and its stresses in each functional, in our DFT code (12 atoms): 157 s on 16 vCPUs (AMD EPYC).", "r²SCAN relaxation in our DFT code, 3 runs (95 to 96 atoms): 36 to 106 s each on 16 vCPUs (AMD EPYC).", "r²SCAN single point, with a search for lower electronic states, in our DFT code (96 atoms): 436 s on 16 vCPUs (AMD EPYC).", "PBEsol single point, with a search for lower electronic states, in our DFT code (96 atoms): 213 s on 16 vCPUs (AMD EPYC).", "RPBE single point, with a search for lower electronic states, in our DFT code (96 atoms): 205 s on 16 vCPUs (AMD EPYC).", "r²SCAN vibrations in our DFT code, 5 runs (95 to 96 atoms): 33 to 1,016 s each on one H200.", "search for forms and paths on a learned potential (95 atoms): 1,188 s on 16 vCPUs (AMD EPYC).", "r²SCAN single points on proposed structures in our DFT code, 2 runs (95 atoms): 158 to 557 s each on 16 vCPUs (Intel Xeon).", "r²SCAN climbing-image elastic band in our DFT code, 3 runs (95 atoms): 34 to 38 s each on one H200.", "r²SCAN single point, with a search for lower electronic states, in our DFT code, 5 runs (95 atoms): 20 to 26 s each on one H200.", "PBEsol single point, with a search for lower electronic states, in our DFT code, 5 runs (95 atoms): 14 to 21 s each on one H200.", "RPBE single point, with a search for lower electronic states, in our DFT code, 5 runs (95 atoms): 18 to 22 s each on one H200."]}